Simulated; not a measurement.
{"material": "Fm-3m RbF(100) on R3m BaTiO₃(11-20)", "family": "junctions of semiconductors and insulators", "design": {"substrate": "BaTiO3 R3m", "film": "RbF", "fit": 1}, "method": "One abrupt interface between two stoichiometric slabs in vacuum, at 0 K, with the film strained to the substrate. Indices are on the axes of each space group's standard setting. Each crystal was relaxed beforehand in r²SCAN+rVV10 in VASP. The learned potential PET-MAD ranked its faces and endings, and with D3 chose the arrangement, and but for magnetic metals and some other magnets set the film's thinning and inner displacements and each slab's far face, which DFT holds as they are. r²SCAN+rVV10 in our DFT code (PAW, 480 eV, dipole correction) relaxed up to 6 Å on each side of the interface, and the same atoms of each slab alone, for up to three pairs of endings. The values are those of the pair with the highest work of separation less the cost of its two cuts, which is the potential's less what the bare slabs gain in DFT. Band edges are those of the unstrained bulk crystals in HSE06, plus any spin–orbit shift from r²SCAN in VASP, lined up by the atoms' potentials in each slab's middle, and followed to the interface along any field there.", "check_against_measurements": {"summary": "The valence offsets were compared with published measurements on 103 pairs, whatever face was measured, and the conduction offsets on 40, many of them derived from measured gaps. They were 0.91 and 0.93 eV off (root mean square). Half of the valence offsets were within 0.38 eV, but 19 missed by over 1 eV, and the worst by 3.9 eV. Sorted afterwards, those with a face that is said to be made neutral by a partly filled plane, or with a warning of a field, did no better than predicting no change, and those with a gap of over 6 eV were about 1.2 eV off. The work and the dipole are unchecked. About a fifth of the library was added after this comparison: most of its magnets, ordered alloys and semimetals, every crystal of over 24 atoms, and those with Pr, Nd or a noble gas.", "properties": {"valence offset": {"bar": "missed, with a mean error in a change of 0.92 eV, against a bar of 0.35 and 1.76 for predicting no change", "least_change_taken_as_resolved": "0.95 eV"}, "conduction offset": {"bar": "missed, with a mean error in a change of 0.70 eV, against a bar of 0.35 and 1.42 for predicting no change", "least_change_taken_as_resolved": "0.95 eV"}}}, "known_limit": "Our DFT code often warns that a k-mesh, which is shifted off Γ, lacks the crystal's symmetry. For 107 bulk crystals with that warning, the HSE06 gaps were within 0.1 eV of VASP's. Its effect on the slabs is untested.", "warnings": ["Nothing tests how far the two crystals would react in time, or whether this interface could be grown. Other faces, endings or oxygen contents can give very different values."], "caution": "Some of these results are doubtful; see the notes after them.", "substrate": {"formula": "BaTiO3", "space_group": "R3m", "lattice_lengths_A": [5.654, 5.654, 6.944], "face": "(11-20)", "cells_in_the_ending": 1, "outer_planes_before_relaxing": "O, BaTiO at 1.4 Å, O₂ at 2.8 Å (the cut goes through a plane of O₂, and leaves it partly filled, with O)", "on_the_relaxed_bare_face": "each element's outermost atom lies at a depth of 0.0 Å for O, 1.0 Å for Ba and 1.2 Å for Ti", "hse06_gap_eV": 3.67, "r2scan_rvv10_gap_without_spin_orbit_coupling_eV": 2.6, "spin_orbit_coupling_included": true, "bare_ionisation_energy_eV": 7.01, "bare_electron_affinity_eV": 3.34}, "film": {"formula": "RbF", "space_group": "Fm-3m", "lattice_lengths_A": [5.588, 5.588, 5.588], "face": "(100)", "cells_in_the_ending": 1, "outer_planes_before_relaxing": "RbF, RbF at 2.8 Å", "on_the_relaxed_bare_face": "each element's outermost atom lies at a depth of 0.0 Å for Rb and 0.1 Å for F", "note": "The lattice lengths are the unstrained crystal's, and the bare levels the strained film's.", "hse06_gap_eV": 7.74, "r2scan_rvv10_gap_without_spin_orbit_coupling_eV": 6.35, "spin_orbit_coupling_included": true, "bare_ionisation_energy_eV": 7.22, "bare_electron_affinity_eV": -0.52}, "fit": "3 cells of RbF(100) on 2 of BaTiO₃(11-20), with [011] along [1-10-1], in 45.3 Å² and 112 atoms; the film is strained by +1.3% and −4.4% in the plane and +0.9% along its normal", "values": {"valence_offset_eV": -2.16, "conduction_offset_eV": 1.92, "work_of_separation_J_per_m2": 0.39, "shortest_distance_across_A": 2.59, "interface_dipole_eV": -1.95, "alignment": "straddling (type I), with the lower conduction edge in BaTiO₃ and the higher valence edge in BaTiO₃"}, "standard_errors": {}, "definitions": {"valence_offset_eV": "The film's valence edge less the substrate's.", "conduction_offset_eV": "The film's conduction edge less the substrate's.", "work_of_separation_J_per_m2": "The energy to part the interface into two relaxed slabs, with the film still strained.", "shortest_distance_across_A": "The shortest distance between an atom of the substrate and one of the film.", "interface_dipole_eV": "How far joining raises the film's levels against the substrate's, from where a common vacuum level puts them."}, "search": ["the learned potential PET-MAD, with D3's dispersion, relaxed 32 placings, and has a work of separation of 0.48 J/m² for this one", "BaTiO₃ ends, before relaxing and in one cell of its face, in O, BaTiO at 1.4 Å, O₂ at 2.8 Å (the cut goes through a plane of O₂, and leaves it partly filled, with O)", "RbF ends, before relaxing and in one cell of its face, in RbF, RbF at 2.8 Å"], "other_endings": [], "bonding": "shortest distance across 2.59 Å (Rb–O, the film's atom first); contacts within 1.17 times their covalent radii and 0.7 Å of both atoms' shortest: Rb–O 6.6 per nm² at 2.59–3.33 Å, F–Ba 4.4 per nm² at 2.75–3.13 Å, Rb–Ti 2.2 per nm² at 3.85 Å", "structure": {"cell_A": [[4.002, 0.0, 0.0], [0.031, 11.329, 0.0], [0.0, 0.0, 51.84]], "symbols": "O Ba Ti O O O Ba Ti O O O Ba Ti O O O Ba Ti O O O Ba Ti O O O Ba Ti O O O Ba Ti O O O Ba Ti O O O Ba Ti O O O Ba Ti O O O Ba Ti O O O Ba Ti O O O Ba Ti O O O Ba Ti O O Rb F Rb F Rb F Rb F Rb F Rb F Rb F Rb F Rb F Rb F Rb F Rb F Rb F Rb F Rb F Rb F Rb F Rb F Rb F Rb F Rb F", "substrate_atoms": 70, "positions_from_the_learned_potential_A": [[1.98, 4.23, 6.53], [4.0, 5.64, 7.57], [2.0, 3.03, 7.79], [3.96, 2.67, 7.71], [1.97, 4.16, 9.2], [1.96, 1.24, 9.05], [4.01, 2.82, 10.56], [2.06, 0.08, 10.51], [3.94, 5.61, 10.51], [1.96, 1.34, 11.93], [1.97, 4.17, 11.96], [4.01, 5.66, 13.36], [2.05, 2.89, 13.36], [3.94, 2.77, 13.36], [1.97, 4.17, 14.76], [1.96, 1.34, 14.79], [4.01, 2.83, 16.19], [2.04, 0.05, 16.19], [3.95, 5.6, 16.19], [1.96, 1.34, 17.58], [1.97, 4.17, 17.62], [4.01, 5.66, 19.01], [2.05, 2.89, 19.01], [3.94, 2.77, 19.01], [1.97, 4.16, 20.36], [1.96, 1.34, 20.49], [0.01, 2.82, 21.76], [2.07, 0.07, 21.89], [3.93, 5.62, 21.85], [1.94, 1.2, 23.38], [1.97, 4.12, 23.08], [3.99, 5.59, 25.02], [2.04, 2.98, 24.45], [3.94, 2.69, 24.54], [1.97, 4.15, 25.77], [1.99, 9.9, 6.53], [4.01, 11.31, 7.57], [2.02, 8.7, 7.79], [3.98, 8.33, 7.71], [1.99, 9.82, 9.2], [1.97, 6.91, 9.05], [4.02, 8.49, 10.56], [2.07, 5.74, 10.51], [3.96, 11.28, 10.51], [1.98, 7.0, 11.93], [1.98, 9.83, 11.96], [4.03, 11.33, 13.36], [2.06, 8.55, 13.36], [3.96, 8.44, 13.36], [1.98, 9.83, 14.76], [1.98, 7.0, 14.79], [4.02, 8.49, 16.19], [2.05, 5.72, 16.19], [3.96, 11.27, 16.19], [1.98, 7.0, 17.58], [1.98, 9.83, 17.62], [4.03, 11.33, 19.01], [2.06, 8.55, 19.01], [3.96, 8.44, 19.01], [1.98, 9.82, 20.39], [1.97, 7.02, 20.49], [0.02, 8.48, 21.81], [2.09, 5.75, 21.9], [3.95, 11.26, 21.86], [1.96, 6.88, 23.38], [1.99, 9.79, 23.18], [3.98, 0.02, 25.04], [2.04, 8.65, 24.56], [3.96, 8.29, 24.69], [1.98, 9.78, 25.91], [2.0, 10.93, 45.31], [3.97, 1.49, 45.24], [3.98, 1.5, 42.48], [2.0, 10.94, 42.51], [1.98, 3.38, 39.66], [3.97, 1.49, 39.66], [3.97, 1.49, 36.85], [1.98, 3.38, 36.85], [1.98, 3.38, 34.03], [3.97, 1.49, 34.03], [3.96, 1.5, 31.28], [1.97, 3.36, 31.04], [1.92, 3.34, 28.21], [3.95, 1.24, 27.47], [1.99, 7.15, 45.31], [3.99, 9.04, 45.24], [4.0, 9.05, 42.48], [1.99, 7.16, 42.51], [2.0, 10.93, 39.66], [3.99, 9.04, 39.66], [3.99, 9.04, 36.85], [2.0, 10.93, 36.85], [2.0, 10.93, 34.03], [3.99, 9.04, 34.03], [3.98, 9.03, 31.32], [1.99, 11.02, 31.26], [1.98, 10.9, 28.47], [3.98, 9.11, 28.71], [1.98, 3.38, 45.31], [3.98, 5.27, 45.24], [3.99, 5.27, 42.48], [1.98, 3.38, 42.51], [1.99, 7.15, 39.66], [3.98, 5.26, 39.66], [3.98, 5.26, 36.85], [1.99, 7.15, 36.85], [1.99, 7.15, 34.03], [3.98, 5.26, 34.03], [3.97, 5.31, 31.04], [1.98, 7.12, 31.15], [1.98, 7.38, 28.21], [3.97, 5.45, 27.89]], "relaxed_positions_A": [[1.98, 4.23, 6.53], [4.0, 5.64, 7.57], [2.0, 3.03, 7.79], [3.96, 2.67, 7.71], [1.97, 4.16, 9.2], [1.96, 1.24, 9.05], [4.01, 2.82, 10.56], [2.06, 0.08, 10.51], [3.94, 5.61, 10.51], [1.96, 1.34, 11.93], [1.97, 4.17, 11.96], [4.01, 5.66, 13.36], [2.05, 2.89, 13.36], [3.94, 2.77, 13.36], [1.97, 4.17, 14.76], [1.96, 1.34, 14.79], [4.01, 2.83, 16.19], [2.04, 0.05, 16.19], [3.95, 5.6, 16.19], [1.96, 1.34, 17.58], [1.97, 4.17, 17.62], [4.01, 5.66, 19.01], [2.05, 2.89, 19.01], [3.94, 2.77, 19.01], [1.97, 4.17, 20.37], [1.96, 1.34, 20.5], [0.01, 2.81, 21.77], [2.07, 0.06, 21.89], [3.94, 5.61, 21.86], [1.95, 1.2, 23.38], [1.97, 4.12, 23.1], [3.99, 5.57, 24.92], [2.03, 2.97, 24.47], [3.95, 2.69, 24.55], [1.97, 4.16, 25.77], [1.99, 9.9, 6.53], [4.01, 11.31, 7.57], [2.02, 8.7, 7.79], [3.98, 8.33, 7.71], [1.99, 9.82, 9.2], [1.97, 6.91, 9.05], [4.02, 8.49, 10.56], [2.07, 5.74, 10.51], [3.96, 11.28, 10.51], [1.98, 7.0, 11.93], [1.98, 9.83, 11.96], [4.03, 11.33, 13.36], [2.06, 8.55, 13.36], [3.96, 8.44, 13.36], [1.98, 9.83, 14.76], [1.98, 7.0, 14.79], [4.02, 8.49, 16.19], [2.05, 5.72, 16.19], [3.96, 11.27, 16.19], [1.98, 7.0, 17.58], [1.98, 9.83, 17.62], [4.03, 11.33, 19.01], [2.06, 8.55, 19.01], [3.96, 8.44, 19.01], [1.98, 9.83, 20.4], [1.97, 7.02, 20.48], [0.02, 8.47, 21.82], [2.08, 5.74, 21.88], [3.95, 11.26, 21.87], [1.96, 6.88, 23.37], [1.99, 9.79, 23.19], [3.98, -0.01, 25.0], [2.03, 8.64, 24.56], [3.96, 8.28, 24.67], [1.98, 9.77, 25.9], [1.99, 10.93, 45.28], [3.96, 1.49, 45.22], [3.97, 1.5, 42.46], [1.99, 10.94, 42.49], [1.97, 3.38, 39.64], [3.97, 1.49, 39.64], [3.97, 1.49, 36.82], [1.97, 3.38, 36.82], [1.97, 3.38, 34.01], [3.97, 1.49, 34.01], [3.96, 1.5, 31.22], [1.96, 3.35, 31.09], [1.94, 3.32, 28.22], [3.95, 1.2, 27.46], [1.98, 7.15, 45.28], [3.99, 9.04, 45.22], [3.99, 9.05, 42.46], [1.98, 7.16, 42.49], [1.99, 10.93, 39.64], [3.99, 9.04, 39.64], [3.99, 9.04, 36.82], [1.99, 10.93, 36.82], [1.99, 10.93, 34.01], [3.99, 9.04, 34.01], [3.98, 9.02, 31.29], [1.99, 11.01, 31.26], [1.98, 10.86, 28.44], [3.98, 9.06, 28.7], [1.97, 3.38, 45.28], [3.97, 5.26, 45.22], [3.98, 5.27, 42.46], [1.97, 3.38, 42.49], [1.98, 7.15, 39.64], [3.98, 5.26, 39.64], [3.98, 5.26, 36.82], [1.98, 7.15, 36.82], [1.98, 7.15, 34.01], [3.98, 5.26, 34.01], [3.97, 5.3, 31.0], [1.97, 7.12, 31.17], [1.98, 7.33, 28.18], [3.97, 5.4, 28.05]], "largest_force_eV_per_A": 0.04}, "notes_on_the_results": {"warnings": ["BaTiO₃'s bare levels, and so the dipole, are those of its partly filled plane, and may be far from a real surface's. So may the line-up, where the crystals hardly bond."]}, "run_times": ["structure search with the learned potential PET-MAD and D3 (112 atoms): 236 s on 16 vCPUs (Intel Xeon).", "r²SCAN+rVV10 potentials and edges of a bulk crystal in our DFT code, 2 runs (2 to 5 atoms): 7 to 8 s each on 16 vCPUs (AMD EPYC, Intel Xeon).", "HSE06 band edges of a bulk crystal in our DFT code, 2 runs (2 to 5 atoms): 4 to 6 s each on 16 vCPUs (AMD EPYC).", "r²SCAN+rVV10 relaxation of a slab in our DFT code, 3 runs (42 to 112 atoms): 23 to 1,101 s each on 16 vCPUs (AMD EPYC, Intel Xeon).", "r²SCAN+rVV10 single point of a slab in our DFT code, 3 runs (42 to 112 atoms): 33 to 263 s each on 16 vCPUs (AMD EPYC, Intel Xeon)."]}